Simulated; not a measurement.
{"series": "A free film of wurtzite (P6₃mc) ZnO with (0001) faces, 6 layers of cations thick, in a 2×2 cell, at its crystal's own lattice, with n × (Cl⁻ added on the polarisation's positive face and H⁺ added on its negative one) in the cell", "what_changes": "the number n", "about": "These values are gathered from the members' own records, and the series may have further members that aren't given here. A pair of members is compared in the methods that have both. The methods disagree on it if two put it in opposite orders, each by more than any stated margin, and it's otherwise too close to tell if one is within that margin. Signs are counted likewise. A percentage is null where the mean size is within the margin. Agreement between methods doesn't show that they're right.", "quantities": [{"quantity": "the film's energy over the compound's usual crystal, against free HCl at 0 K, in meV per cation", "methods_and_checks": ["Single points, in VASP unless another code is named, on r²SCAN+rVV10 structures that the learned potential PET-MAD searched, at 0 K with static nuclei. One-shot HSE06 is HSE06's energy and levels on r²SCAN+rVV10's orbitals, without self-consistency. It hasn't been checked against measurements. A search with twice the effort, from another seed, found a lower form, by over 0.02 J/m², in 3 of 34 films with an ending or moved ions that keep their phase. The largest gain was 0.09 J/m², or 8% of their mean surface energy. The records give the forms so found, but a film with no such start may have missed as much."], "members": [{"member": "n = 1", "note": "Its faces have over 11 μC/cm² of uncancelled charge. The gap of the film is closed in r²SCAN+rVV10, so electrons may have moved between its faces or into empty states. Its k-mesh is then too coarse, so its energies and the vacuum's step are unsure, and no band edge is given. The bare film that its change counts from is only metastable, 0.14 J/m² over one that has left the phase, in r²SCAN+rVV10.", "r²SCAN+rVV10": 180.1, "r²SCAN": 156.1, "PBEsol": 136.1, "LDA": 139.0}, {"member": "n = 2", "note": "The bare film that its change counts from is only metastable, 0.14 J/m² over one that has left the phase, in r²SCAN+rVV10.", "r²SCAN+rVV10": 47.5, "r²SCAN": 27.7, "PBEsol": 19.8, "LDA": 26.3, "one-shot HSE06": 13.8}, {"member": "n = 3", "note": "Its faces have over 11 μC/cm² of uncancelled charge. The gap of the film is closed in r²SCAN+rVV10, so electrons may have moved between its faces or into empty states. Its k-mesh is then too coarse, so its energies and the vacuum's step are unsure, and no band edge is given. The bare film that its change counts from is only metastable, 0.14 J/m² over one that has left the phase, in r²SCAN+rVV10.", "r²SCAN+rVV10": 88.1, "r²SCAN": 76.7, "PBEsol": 58.7, "LDA": 60.1}, {"member": "n = 4", "note": "Its faces have over 11 μC/cm² of uncancelled charge. The bare film that its change counts from is only metastable, 0.14 J/m² over one that has left the phase, in r²SCAN+rVV10. Some of its molecules are on no cation, and its levels depend on how those are turned, so they aren't compared.", "r²SCAN+rVV10": 102.2, "r²SCAN": 97.6, "PBEsol": 65.7, "LDA": 51.2, "one-shot HSE06": 101.5}], "agreement": {"margin": 3.0, "all methods": {"on_each_member's_sign": {"agree": 4, "disagree": 0}, "on_each_pair's_order": {"agree": 5, "disagree": 1}}, "r²SCAN against r²SCAN+rVV10": {"on_each_member's_sign": {"agree": 4, "disagree": 0}, "on_each_pair's_order": {"agree": 6, "disagree": 0}, "mean_difference": -14.9, "mean_absolute_difference_as_percent_of_the_mean_size": 14.3, "mean_absolute_difference_in_changes_between_members_as_percent_of_their_mean_size": 16.2}, "PBEsol against r²SCAN+rVV10": {"on_each_member's_sign": {"agree": 4, "disagree": 0}, "on_each_pair's_order": {"agree": 6, "disagree": 0}, "mean_difference": -34.4, "mean_absolute_difference_as_percent_of_the_mean_size": 32.9, "mean_absolute_difference_in_changes_between_members_as_percent_of_their_mean_size": 13.6}, "LDA against r²SCAN+rVV10": {"on_each_member's_sign": {"agree": 4, "disagree": 0}, "on_each_pair's_order": {"agree": 5, "disagree": 1}, "mean_difference": -35.3, "mean_absolute_difference_as_percent_of_the_mean_size": 33.8, "mean_absolute_difference_in_changes_between_members_as_percent_of_their_mean_size": 24.9}, "one-shot HSE06 against r²SCAN+rVV10": {"on_each_member's_sign": {"agree": 2, "disagree": 0}, "on_each_pair's_order": {"agree": 1, "disagree": 0}, "mean_difference": -17.2, "mean_absolute_difference_as_percent_of_the_mean_size": 23.0, "mean_absolute_difference_in_changes_between_members_as_percent_of_their_mean_size": 60.3}}}, {"quantity": "the energy of the change from the bare film, against free HCl at 0 K, in eV for each pair of charges", "methods_and_checks": ["Single points, in VASP unless another code is named, on r²SCAN+rVV10 structures that the learned potential PET-MAD searched, at 0 K with static nuclei. One-shot HSE06 is HSE06's energy and levels on r²SCAN+rVV10's orbitals, without self-consistency. It hasn't been checked against measurements. A search with twice the effort, from another seed, found a lower form, by over 0.02 J/m², in 3 of 34 films with an ending or moved ions that keep their phase. The largest gain was 0.09 J/m², or 8% of their mean surface energy. The records give the forms so found, but a film with no such start may have missed as much."], "members": [{"member": "n = 1", "note": "Its faces have over 11 μC/cm² of uncancelled charge. The gap of the film is closed in r²SCAN+rVV10, so electrons may have moved between its faces or into empty states. Its k-mesh is then too coarse, so its energies and the vacuum's step are unsure, and no band edge is given. The bare film that its change counts from is only metastable, 0.14 J/m² over one that has left the phase, in r²SCAN+rVV10.", "r²SCAN+rVV10": -4.668, "r²SCAN": -4.608, "PBEsol": -4.208, "LDA": -4.168}, {"member": "n = 2", "note": "The bare film that its change counts from is only metastable, 0.14 J/m² over one that has left the phase, in r²SCAN+rVV10.", "r²SCAN+rVV10": -3.924, "r²SCAN": -3.845, "PBEsol": -3.499, "LDA": -3.437}, {"member": "n = 3", "note": "Its faces have over 11 μC/cm² of uncancelled charge. The gap of the film is closed in r²SCAN+rVV10, so electrons may have moved between its faces or into empty states. Its k-mesh is then too coarse, so its energies and the vacuum's step are unsure, and no band edge is given. The bare film that its change counts from is only metastable, 0.14 J/m² over one that has left the phase, in r²SCAN+rVV10.", "r²SCAN+rVV10": -2.292, "r²SCAN": -2.171, "PBEsol": -2.021, "LDA": -2.02}, {"member": "n = 4", "note": "Its faces have over 11 μC/cm² of uncancelled charge. The bare film that its change counts from is only metastable, 0.14 J/m² over one that has left the phase, in r²SCAN+rVV10. Some of its molecules are on no cation, and its levels depend on how those are turned, so they aren't compared.", "r²SCAN+rVV10": -1.634, "r²SCAN": -1.503, "PBEsol": -1.474, "LDA": -1.569}], "agreement": {"margin": 0.03, "all methods": {"on_each_member's_sign": {"agree": 4, "disagree": 0}, "on_each_pair's_order": {"agree": 6, "disagree": 0}}, "r²SCAN against r²SCAN+rVV10": {"on_each_member's_sign": {"agree": 4, "disagree": 0}, "on_each_pair's_order": {"agree": 6, "disagree": 0}, "mean_difference": 0.0978, "mean_absolute_difference_as_percent_of_the_mean_size": 3.1, "mean_absolute_difference_in_changes_between_members_as_percent_of_their_mean_size": 2.4}, "PBEsol against r²SCAN+rVV10": {"on_each_member's_sign": {"agree": 4, "disagree": 0}, "on_each_pair's_order": {"agree": 6, "disagree": 0}, "mean_difference": 0.329, "mean_absolute_difference_as_percent_of_the_mean_size": 10.5, "mean_absolute_difference_in_changes_between_members_as_percent_of_their_mean_size": 9.8}, "LDA against r²SCAN+rVV10": {"on_each_member's_sign": {"agree": 4, "disagree": 0}, "on_each_pair's_order": {"agree": 6, "disagree": 0}, "mean_difference": 0.331, "mean_absolute_difference_as_percent_of_the_mean_size": 10.6, "mean_absolute_difference_in_changes_between_members_as_percent_of_their_mean_size": 14.2}}}, {"quantity": "the vacuum's level beside the polarisation's negative face, over that beside its positive one, in eV", "methods_and_checks": ["Single points, in VASP unless another code is named, on r²SCAN+rVV10 structures that the learned potential PET-MAD searched, at 0 K with static nuclei. One-shot HSE06 is HSE06's energy and levels on r²SCAN+rVV10's orbitals, without self-consistency. It hasn't been checked against measurements. A search with twice the effort, from another seed, found a lower form, by over 0.02 J/m², in 3 of 34 films with an ending or moved ions that keep their phase. The largest gain was 0.09 J/m², or 8% of their mean surface energy. The records give the forms so found, but a film with no such start may have missed as much. With hydrogen on the faces, the levels depend on which of several nearly tied arrangements is lowest. In 33 of our first 94 watered films with several forms, those within 0.1 eV of each other differed by over 0.5 eV in the vacuum's step, and by up to 1.9 eV, or 30% of an ionisation energy."], "members": [{"member": "n = 1", "note": "Its faces have over 11 μC/cm² of uncancelled charge. The gap of the film is closed in r²SCAN+rVV10, so electrons may have moved between its faces or into empty states. Its k-mesh is then too coarse, so its energies and the vacuum's step are unsure, and no band edge is given. The bare film that its change counts from is only metastable, 0.14 J/m² over one that has left the phase, in r²SCAN+rVV10.", "r²SCAN+rVV10": 1.85, "r²SCAN": 1.88, "PBEsol": 1.53, "LDA": 1.59}, {"member": "n = 2", "note": "The bare film that its change counts from is only metastable, 0.14 J/m² over one that has left the phase, in r²SCAN+rVV10.", "r²SCAN+rVV10": -2.43, "r²SCAN": -2.45, "PBEsol": -2.35, "LDA": -2.33}, {"member": "n = 3", "note": "Its faces have over 11 μC/cm² of uncancelled charge. The gap of the film is closed in r²SCAN+rVV10, so electrons may have moved between its faces or into empty states. Its k-mesh is then too coarse, so its energies and the vacuum's step are unsure, and no band edge is given. The bare film that its change counts from is only metastable, 0.14 J/m² over one that has left the phase, in r²SCAN+rVV10.", "r²SCAN+rVV10": -5.87, "r²SCAN": -5.99, "PBEsol": -5.54, "LDA": -5.38}], "agreement": {"margin": 0.05, "all methods": {"on_each_member's_sign": {"agree": 3, "disagree": 0}, "on_each_pair's_order": {"agree": 3, "disagree": 0}}, "r²SCAN against r²SCAN+rVV10": {"on_each_member's_sign": {"agree": 3, "disagree": 0}, "on_each_pair's_order": {"agree": 3, "disagree": 0}, "mean_difference": -0.0367, "mean_absolute_difference_as_percent_of_the_mean_size": 1.7, "mean_absolute_difference_in_changes_between_members_as_percent_of_their_mean_size": 1.9}, "PBEsol against r²SCAN+rVV10": {"on_each_member's_sign": {"agree": 3, "disagree": 0}, "on_each_pair's_order": {"agree": 3, "disagree": 0}, "mean_difference": 0.03, "mean_absolute_difference_as_percent_of_the_mean_size": 7.2, "mean_absolute_difference_in_changes_between_members_as_percent_of_their_mean_size": 8.4}, "LDA against r²SCAN+rVV10": {"on_each_member's_sign": {"agree": 3, "disagree": 0}, "on_each_pair's_order": {"agree": 3, "disagree": 0}, "mean_difference": 0.11, "mean_absolute_difference_as_percent_of_the_mean_size": 8.4, "mean_absolute_difference_in_changes_between_members_as_percent_of_their_mean_size": 9.7}}}, {"quantity": "the polar shift in the film's middle, as a percentage of the crystal's", "methods_and_checks": ["Single points, in VASP unless another code is named, on r²SCAN+rVV10 structures that the learned potential PET-MAD searched, at 0 K with static nuclei. One-shot HSE06 is HSE06's energy and levels on r²SCAN+rVV10's orbitals, without self-consistency. It hasn't been checked against measurements. A search with twice the effort, from another seed, found a lower form, by over 0.02 J/m², in 3 of 34 films with an ending or moved ions that keep their phase. The largest gain was 0.09 J/m², or 8% of their mean surface energy. The records give the forms so found, but a film with no such start may have missed as much. With hydrogen on the faces, the levels depend on which of several nearly tied arrangements is lowest. In 33 of our first 94 watered films with several forms, those within 0.1 eV of each other differed by over 0.5 eV in the vacuum's step, and by up to 1.9 eV, or 30% of an ionisation energy."], "members": [{"member": "n = 1", "note": "Its faces have over 11 μC/cm² of uncancelled charge. The gap of the film is closed in r²SCAN+rVV10, so electrons may have moved between its faces or into empty states. Its k-mesh is then too coarse, so its energies and the vacuum's step are unsure, and no band edge is given. The bare film that its change counts from is only metastable, 0.14 J/m² over one that has left the phase, in r²SCAN+rVV10.", "r²SCAN+rVV10": 74.0}, {"member": "n = 2", "note": "The bare film that its change counts from is only metastable, 0.14 J/m² over one that has left the phase, in r²SCAN+rVV10.", "r²SCAN+rVV10": 103.0}, {"member": "n = 3", "note": "Its faces have over 11 μC/cm² of uncancelled charge. The gap of the film is closed in r²SCAN+rVV10, so electrons may have moved between its faces or into empty states. Its k-mesh is then too coarse, so its energies and the vacuum's step are unsure, and no band edge is given. The bare film that its change counts from is only metastable, 0.14 J/m² over one that has left the phase, in r²SCAN+rVV10.", "r²SCAN+rVV10": 117.0}, {"member": "n = 4", "note": "Its faces have over 11 μC/cm² of uncancelled charge. The bare film that its change counts from is only metastable, 0.14 J/m² over one that has left the phase, in r²SCAN+rVV10. Some of its molecules are on no cation, and its levels depend on how those are turned, so they aren't compared.", "r²SCAN+rVV10": 103.0}]}]}